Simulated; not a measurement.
{"formula": "NiPtSb4", "space_group": "P2/m", "property": "orbital make-up of the electronic states", "method": {"name": "r²SCAN, with Löwdin's projections of the states", "program": "our DFT code", "known_error": "In our tests on 61 crystals, our DFT code and VASP agreed within 0.05 eV on a centre and 1 point on a share nine times in ten, but another choice of orbitals often changes a share by 10 to 60% of itself, and typically moves a centre by 0.1 eV, or by 0.3 for an early metal's d and 0.7 for a metal's p."}, "notes": ["Our DFT code projects the states on free atoms' orbitals, made orthogonal by Löwdin's method, and our own script averages over energy, so counts and shares are approximate.", "A shell's centre is the mean energy of the middle 80% of its filled states, over all its element's atoms, and its marks are the means around their 10% and 90% points. Its count includes its share of the bonds, so a formally empty shell has one too.", "Energies are from the Fermi level, and states are counted down to −12 eV, or −17 for Sb 5s and Sb 5p. A shell may have gaps between its marks, so its centre is a mean and needn't be a level. Weight in a distant band can pull a mark far out, and the centre too.", "Densities of states are of both spins, and are converged to about 5%, except beside narrow peaks and in dips. Those at the Fermi level are averaged over about 0.1 eV, so beside a steep edge they take in its tail.", "The rest of the states lies in shells that aren't named, such as most elements' outer s, or in no orbital, as between the atoms. Most metals' empty p shells aren't projected on, so their neighbours' counts and shares take in part of that weight.", "These states are calculated without spin–orbit coupling, which would split Pt 5d and Sb 5p."], "caution": "The crystal's structure or ground state is in some doubt; see the notes after the results.", "structure": {"cell": {"a": 5.286, "b": 3.986, "c": 6.414, "beta": 90.61}, "sites": [["Ni", "1a", 0, 0, 0], ["Pt", "1h", 0.5, 0.5, 0.5], ["Sb", "2m", 0.2061, 0, 0.3572], ["Sb", "2n", 0.2744, 0.5, 0.8722]], "relaxed_in": "r²SCAN", "starting_structure": "a guess, made by putting other elements into another crystal's structure, and relaxing or resizing it with learned potentials"}, "values": {"filled_shells": {"Ni 3d": {"electrons_per_atom": 8.9, "centre_eV": -2.59, "lower_mark_eV": -3.7, "upper_mark_eV": -1.7}, "Pt 5d": {"electrons_per_atom": 9.0, "centre_eV": -4.24, "lower_mark_eV": -6.1, "upper_mark_eV": -2.6}, "Sb 5s": {"electrons_per_atom": 1.7, "centre_eV": -9.61, "lower_mark_eV": -11.8, "upper_mark_eV": -4.3}, "Sb 5p": {"electrons_per_atom": 3.3, "centre_eV": -3.52, "lower_mark_eV": -7.3, "upper_mark_eV": -1.0}}, "states_at_the_fermi_level_per_eV_per_atom": 0.33, "mean_states_per_eV_per_atom_in_ranges_from_the_fermi_level": {"−1.5 to 0 eV": 0.38, "−0.3 to 0 eV": 0.3, "0 to 0.3 eV": 0.36, "0 to 1.5 eV": 0.41}, "shares_at_the_fermi_level_percent": {"Sb 5p": 55, "Ni 3d": 20, "Sb 5s": 11, "Pt 5d": 8, "the rest": 5}, "states_at_the_fermi_level_per_eV_per_atom_of_its_element": {"Ni 3d": 0.4, "Pt 5d": 0.16, "Sb 5s": 0.056, "Sb 5p": 0.27}}, "ground_state": {"method": "r²SCAN", "program": "our DFT code", "energy_above_hull_meV_per_atom": 11, "magnetic_order": "none"}, "notes_on_the_results": {"notes": ["Within 1.5 eV of the Fermi level the density of states, per eV and atom and averaged over about 0.1 eV, is highest (0.66) at the lower end of that range. Within 1.5 eV of the Fermi level it is lowest (0.24) at −0.45 eV.", "The remaining notes are on the crystal's structure and ground state.", "Learned potentials relaxed some other structures of this formula and put them higher, and DFT didn't calculate them, so one may still be lower."]}, "run_times": {"this_property": ["Our DFT code, r²SCAN single point with density of states (6 atoms, 378 k-points, 2,210-point k-mesh for the density of states): 29 s on 16 vCPUs (AMD EPYC)."]}}